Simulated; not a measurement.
{"property": "nucleation of a metal on a surface: a small cluster, flat against heaped", "metal": "Mg", "atoms": 2, "substrate": "bare tetragonal W₂N(001), of the β-Mo₂N type", "series": ["Mg clusters on bare tetragonal W₂N(001), of the β-Mo₂N type, by the number of atoms", "Clusters of 2 atoms on bare tetragonal W₂N(001), of the β-Mo₂N type, by the metal", "Clusters of 2 Mg atoms, by the substrate"], "slab": "The slab was cut from the bulk crystal, with 4 atomic layers. The lowest 2 are held at the bulk's places. Its cell has 96 atoms. This ordered crystal is a model of the cubic phase, whose N atoms are disordered. So a structure in which the slab's atoms have moved far can count some of that gain as binding.", "method": "Plane-wave PAW DFT, with a dipole correction, a 3×3 k-mesh and 0.15 eV of Gaussian smearing, from which the energies are extrapolated to none. PBEsol (cutoff 510 eV) chose the structures. r²SCAN+rVV10 (510 eV) and RPBE (510 eV) relaxed those again wherever they give a value, with no wider search. All are on r²SCAN+rVV10's lattice. In the DFT code each final energy had a search for lower electronic states with collinear spins, which doesn't try every magnetic order. There is no spin–orbit, zero-point or thermal term, and no vibrations were calculated. The free atom is in each method's lowest state, which needn't be the real atom's.", "search": "The learned potentials PET-MAD-S v1.6.0 and PET-OMat-S v1.0.0 (with D3) and a third one relaxed 350 random, grown and altered starts, and any that split or came within 4.3 Å of its periodic image was dropped. PBEsol at 450 eV on a 2×2 k-mesh shifted off Γ began to relax 10 of their low structures, and went on with 6, of which 2 had the full settings. A potential also chose some of the relaxations' steps, but every structure here ends on DFT's own forces (at most 0.06 eV/Å, or 0.08 in the other relaxed methods).", "definitions": "A cluster is heaped if an atom sits on top of others, or stands over 1.2 Å above one and clearly further from the slab, so an upright one counts. Any other is called flat, and can be tilted, puckered or even three-dimensional. Either may be a saddle. One under which a bond of the slab has parted counts apart, as reacted. Reactions, alloying and defects weren't searched for. But for their difference, the energies are of the lower of flat and heaped, and a positive binding is a gain.", "known_errors": "This method missed our own marks against measurements. In r²SCAN+rVV10, dimers' binding on metals had a median error of 47% (0.09 eV; always guessing the measured median gives 34%), too strong in 6 of 14, with the right sign in 10 of 11 changes over 0.1 eV. Lone atoms' binding, nearly all on metals, had a median error of 26% (0.53 eV; always guessing the measured median gives 15%), too strong in 21 of 26, with the right sign in 48 of 62 changes over 0.1 eV. Whether the flat cluster of six is the lower gave the observed wetting in 50 of 59 pairs, and wrongly said 'wets' in 9 and 'does not wet' in 0, while guessing that metals alone are wetted gets 50. No nitride, silica or passivated face was among these. A search of twice the effort from another seed, on 25 random pairs of this sort, ended over 0.1 eV lower for 8 of 129 structures and as much higher for 1 (by at most 1.2 eV, or 11% of that one's binding against free atoms). It found 6 forms that the first hadn't, and missed 3. With a denser mesh (and a metal one layer thicker) or a wider sheet, the binding per atom of 12 clusters of four against free atoms moved by at most 0.09 eV (2%). Heaped less flat moved by at most 0.11 eV (10% of its mean size), but for one case whose new search missed the lowest heap, by 2.0 eV.", "doubts": ["Some of these results are doubtful; see the notes after them."], "energies_eV": {"heaped less flat, for the whole cluster (positive if flat is lower)": {"PBEsol": 2.05, "RPBE": 1.53}, "binding per atom, against lone adatoms": {"PBEsol": 0.09, "r²SCAN+rVV10": 0.12, "RPBE": 0.12}, "binding of the last atom, against a lone adatom": {"PBEsol": 0.18, "r²SCAN+rVV10": 0.25, "RPBE": 0.25}, "energy per atom over the bulk metal": {"PBEsol": -0.47, "r²SCAN+rVV10": -0.52, "RPBE": -0.22}, "binding per atom, against free atoms": {"PBEsol": 2.18, "r²SCAN+rVV10": 2.33, "RPBE": 1.56}}, "agreement_on_the_sign": {"heaped less flat, for the whole cluster (positive if flat is lower)": "all 2 methods agree", "binding per atom, against lone adatoms": "all 3 methods agree"}, "changes_of_form": ["In r²SCAN+rVV10 the heaped cluster became flat.", "Of the heaped structures that PBEsol followed, 4 became flat and 1 fell apart. So the one that is given may be barely stable, or a saddle."], "structures_in_PBEsol": {"surface_cell_ang": [[12.1, 0.0], [0.0, 12.1]], "flat": {"shape": "a line", "raised_atoms": 0, "distances_between_neighbours_ang": [3.1], "each_atom's_nearest_in_the_slab_ang": ["W 2.87, W 2.87, W 2.92, W 2.94", "N 2.12"], "heights_over_the_clean_slab's_highest_atom_but_H_ang": [1.69, 1.84], "largest_move_of_a_slab_atom_but_H_ang": 0.29, "bader_charge_e": 2.11, "atoms'_Hirshfeld_moments_muB": [0.0, 0.0], "moment_of_the_cell_muB": 0.0, "work_function_eV": 3.77, "binding_within_the_cluster_lifted_off_and_frozen_eV": 0.13, "binding_of_that_frozen_cluster_to_the_slab_eV": 4.24, "distance_to_its_periodic_image_ang": 9.0, "atoms_from_its_middle_ang": ["Mg 0.03 -1.55 -0.07", "Mg -0.03 1.55 0.07"], "nearest_slab_atoms_ang": ["N 0.03 1.46 -2.05", "W -1.57 -0.11 -1.97", "W 1.54 -3.06 -1.99", "W -1.45 -3.08 -2.07", "W 1.54 -0.04 -2.09", "W -1.47 2.98 -2.11", "W 1.60 3.04 -1.99"]}, "heaped": {"shape": "a line", "raised_atoms": 1, "distances_between_neighbours_ang": [3.08], "each_atom's_nearest_in_the_slab_ang": ["N 5.14", "N 2.14"], "heights_over_the_clean_slab's_highest_atom_but_H_ang": [4.76, 1.85], "largest_move_of_a_slab_atom_but_H_ang": 0.28, "bader_charge_e": 1.02, "atoms'_Hirshfeld_moments_muB": [0.0, 0.0], "moment_of_the_cell_muB": 0.0, "work_function_eV": 3.55, "binding_within_the_cluster_lifted_off_and_frozen_eV": 0.12, "binding_of_that_frozen_cluster_to_the_slab_eV": 2.19, "distance_to_its_periodic_image_ang": 11.6, "atoms_from_its_middle_ang": ["Mg 0.26 -0.43 1.46", "Mg -0.26 0.43 -1.46"], "nearest_slab_atoms_ang": ["N -0.23 0.38 -3.59", "W -1.73 1.89 -3.65", "W 1.34 1.97 -3.54", "W -1.81 -1.19 -3.54", "W 1.27 -1.11 -3.66"]}}, "lone_adatom": {"binding_against_the_free_atom_eV": {"PBEsol": 2.09, "r²SCAN+rVV10": 2.21, "RPBE": 1.43}, "in_PBEsol": {"each_atom's_nearest_in_the_slab_ang": ["W 2.88, W 2.88, W 2.92, W 2.92"], "heights_over_the_clean_slab's_highest_atom_but_H_ang": [1.69], "largest_move_of_a_slab_atom_but_H_ang": 0.07, "bader_charge_e": 1.01, "atoms'_Hirshfeld_moments_muB": [0.0], "moment_of_the_cell_muB": 0.0, "work_function_eV": 3.87}}, "free_atom's_unpaired_electrons": {"PBEsol": 0.0, "r²SCAN+rVV10": 0.0, "RPBE": 0.0}, "bulk_metal_cohesive_energy_eV": {"PBEsol": 1.72, "r²SCAN+rVV10": 1.82, "RPBE": 1.33}, "clean_slab_in_PBEsol": {"work_function_eV": 4.0}, "notes_on_the_results": {"doubts": ["The program questioned the state or energy of the lone adatom in r²SCAN+rVV10 (unconfirmed_state).", "The clean slab is magnetic in r²SCAN+rVV10, which may be an artefact, and the energies there include whatever of that magnetism the metal quenches."]}, "run_times": ["relaxations with a learned potential, and not DFT, 4 runs (97 to 98 atoms): 1 to 11 s each on one shared H100.", "search for a cluster's structures on the learned potential PET-MAD-S v1.6.0, 2 runs (97 to 98 atoms): 203 to 409 s each on 8 vCPUs (AMD EPYC, Intel Xeon).", "search for a cluster's structures on the learned potential PET-OMat-S v1.0.0, 2 runs (97 to 98 atoms): 163 to 273 s each on 8 vCPUs (AMD EPYC, Intel Xeon).", "PBEsol points of a first look at a cluster, in the DFT code, 4 runs (97 to 98 atoms): 10 to 22 s each on one H100.", "PBEsol points of a first look at a cluster (first steps chosen on PET-MAD-S v1.6.0, corrected to them), in the DFT code, 3 runs (97 to 98 atoms): 18 to 22 s each on one H100.", "PBEsol points of a first look at a cluster (first steps chosen on PET-OMat-S v1.0.0, corrected to them), in the DFT code, 8 runs (97 to 98 atoms): 17 to 23 s each on one H100.", "PBEsol points that relax a cluster (first steps chosen on PET-OMat-S v1.0.0, corrected to them), in the DFT code, 5 runs (98 atoms): 15 to 45 s each on one H100.", "PBEsol points that relax a cluster, with the search for lower states (first steps chosen on PET-OMat-S v1.0.0, corrected to them), in the DFT code, 2 runs (97 to 98 atoms): 41 to 44 s each on one H100.", "PBEsol points that relax a cluster, with the search for lower states, in the DFT code, 2 runs (97 to 98 atoms): 35 s each on one H100.", "r²SCAN+rVV10 points that relax a cluster, with the search for lower states (first steps chosen on PET-OMat-S v1.0.0, corrected to them), in the DFT code, 2 runs (97 to 98 atoms): 90 to 126 s each on one H100.", "RPBE points that relax a cluster, with the search for lower states (first steps chosen on PET-OMat-S v1.0.0, corrected to them), in the DFT code, 2 runs (97 to 98 atoms): 46 to 54 s each on one H100.", "PBEsol single points of a cluster lifted off its slab, with the search for lower states, in the DFT code, 2 runs (2 atoms): 8 s each on one H100.", "r²SCAN+rVV10 points that relax a cluster, with the search for lower states, in the DFT code, 2 runs (98 atoms): 96 to 270 s each on one H100.", "RPBE points that relax a cluster, with the search for lower states, in the DFT code (98 atoms): 43 s on one H100.", "r²SCAN+rVV10 relaxation of a clean slab (96 atoms): 3,989 s on 16 vCPUs (AMD EPYC).", "PBEsol relaxation of a clean slab, 2 runs (96 atoms): 215 to 788 s each on 16 vCPUs (AMD EPYC).", "test of whether clusters break a slab's bonds, on the learned potential PET-MAD-S v1.6.0 (100 atoms): 114 s on 4 vCPUs (AMD EPYC).", "test of whether clusters break a slab's bonds, on the learned potential PET-OMat-S v1.0.0 (100 atoms): 64 s on 4 vCPUs (Intel Xeon).", "drawing of a cluster's random starts, 14 runs (97 to 102 atoms): 2 to 4 s each on 4 vCPUs (AMD EPYC, Intel Xeon).", "RPBE relaxation of a clean slab, 2 runs (96 atoms): 201 to 962 s each on 16 vCPUs (AMD EPYC).", "PBEsol single point of a clean slab, with the search for lower states, in the DFT code (96 atoms): 452 s on 16 vCPUs (AMD EPYC).", "PBEsol states of a free atom in the DFT code (1 atoms): 8 s on 8 vCPUs (AMD EPYC).", "PBEsol relaxation of a bulk metal in the DFT code (2 atoms): 9 s on 8 vCPUs (AMD EPYC).", "r²SCAN+rVV10 single point of a clean slab, with the search for lower states, in the DFT code (96 atoms): 116 s on one H100.", "r²SCAN+rVV10 states of a free atom in the DFT code (1 atoms): 47 s on 8 vCPUs (AMD EPYC).", "r²SCAN+rVV10 relaxation of a bulk metal in the DFT code (2 atoms): 13 s on 8 vCPUs (AMD EPYC).", "RPBE single point of a clean slab, with the search for lower states, in the DFT code (96 atoms): 807 s on 16 vCPUs (AMD EPYC).", "RPBE states of a free atom in the DFT code (1 atoms): 10 s on 8 vCPUs (AMD EPYC).", "RPBE relaxation of a bulk metal in the DFT code (2 atoms): 11 s on 8 vCPUs (AMD EPYC)."]}